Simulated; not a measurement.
{"series": "The ideal strength of hcp crystals in compression along [0 0 0 1]", "what_changes": "the crystal", "about": "These values are gathered from the members' own records, and the series may have further members that aren't given here. A pair of members is compared in the methods that have both. The methods disagree on it if two put it in opposite orders, each by more than any stated margin, and it's otherwise too close to tell if one is within that margin. Signs are counted likewise. A percentage is null where the mean size is within the margin. Agreement between methods doesn't show that they're right.", "quantities": [{"quantity": "the peak stress, in GPa", "methods_and_checks": ["The ideal strength is the first peak of the true stress against the engineering strain, along a path that keeps the cell's periodicity and the symmetry that the load leaves. It is an upper bound for a crystal with no defects, and real ones usually fail far below it. Each functional followed its own path in VASP 6.6.1 (a patched build). Values of this sort haven't been checked against measurements."], "members": [{"member": "hcp Co", "note": "r²SCAN wrongly puts hcp Co 33 meV an atom above fcc, and in it the basal planes gain about 4 meV an atom by pairing up, even with no load. Where the load's symmetry allows, its path falls into that form, so an early peak of its own is probably the functional's fault.", "PBEsol": 57.8, "r2SCAN": 45.9, "RPBE": 45.2}, {"member": "hcp Ru", "r2SCAN": 72.6, "PBEsol": 77.7, "RPBE": 66.0}], "agreement": {"margin": 0.2, "all methods": {"on_each_member's_sign": {"agree": 2, "disagree": 0}, "on_each_pair's_order": {"agree": 1, "disagree": 0}}, "r2SCAN against PBEsol": {"on_each_member's_sign": {"agree": 2, "disagree": 0}, "on_each_pair's_order": {"agree": 1, "disagree": 0}, "mean_difference": -8.5, "mean_absolute_difference_as_percent_of_the_mean_size": 12.5, "mean_absolute_difference_in_changes_between_members_as_percent_of_their_mean_size": 34.2}, "RPBE against PBEsol": {"on_each_member's_sign": {"agree": 2, "disagree": 0}, "on_each_pair's_order": {"agree": 1, "disagree": 0}, "mean_difference": -12.1, "mean_absolute_difference_as_percent_of_the_mean_size": 17.9, "mean_absolute_difference_in_changes_between_members_as_percent_of_their_mean_size": 4.5}}}, {"quantity": "the strain at the peak, in per cent", "methods_and_checks": ["The ideal strength is the first peak of the true stress against the engineering strain, along a path that keeps the cell's periodicity and the symmetry that the load leaves. It is an upper bound for a crystal with no defects, and real ones usually fail far below it. Each functional followed its own path in VASP 6.6.1 (a patched build). Values of this sort haven't been checked against measurements."], "members": [{"member": "hcp Co", "note": "r²SCAN wrongly puts hcp Co 33 meV an atom above fcc, and in it the basal planes gain about 4 meV an atom by pairing up, even with no load. Where the load's symmetry allows, its path falls into that form, so an early peak of its own is probably the functional's fault.", "PBEsol": 16.0, "r2SCAN": 14.0, "RPBE": 14.0}, {"member": "hcp Ru", "r2SCAN": 14.0, "PBEsol": 15.1, "RPBE": 14.0}], "agreement": {"margin": 2.0, "all methods": {"on_each_member's_sign": {"agree": 2, "disagree": 0}, "on_each_pair's_order": {"agree": 0, "disagree": 0, "too_close_to_tell": 1}}, "r2SCAN against PBEsol": {"on_each_member's_sign": {"agree": 2, "disagree": 0}, "on_each_pair's_order": {"agree": 0, "disagree": 0, "too_close_to_tell": 1}, "mean_difference": -1.55, "mean_absolute_difference_as_percent_of_the_mean_size": 10.0, "mean_absolute_difference_in_changes_between_members_as_percent_of_their_mean_size": null}, "RPBE against PBEsol": {"on_each_member's_sign": {"agree": 2, "disagree": 0}, "on_each_pair's_order": {"agree": 0, "disagree": 0, "too_close_to_tell": 1}, "mean_difference": -1.55, "mean_absolute_difference_as_percent_of_the_mean_size": 10.0, "mean_absolute_difference_in_changes_between_members_as_percent_of_their_mean_size": null}}}]}